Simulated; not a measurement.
{"reaction": "WCl5 + SiH3N(CH3)2 → W(N(CH3)2)Cl4 + SiH3Cl", "what": "Exchange of ligands in the gas: Cl on W changes places with N(CH3)2 on the Si of SiH3N(CH3)2.", "about": "One reaction of two uncharged molecules in the gas. The first is a precursor for atomic layer or chemical vapour deposition, a fragment of one or the product of its earlier exchanges, and the other a co-reactant, etchant, by-product or radical that it may meet. Such reactions run where doses overlap, and are only analogues of those on a surface. The reaction was listed by rule, so the same pair may react faster in another way, and its molecules may never have been made. Each is taken as a monomer, though some, such as BH3 and many of Al's, dimerise. Formulas show which atoms are joined, and no multiple bonds.", "method": {"program": "PySCF 2.15.1, in Gaussian basis sets with density fitting. Elements beyond Kr have scalar-relativistic core potentials, and lighter ones no relativity.", "search": "The learned potential OrbMol-v2 searched each molecule's shapes, conformers and spins. It sought the path from random guesses with the bonds half made, and by drawing the free molecules together, and followed each saddle down on both sides. Isomers of one complex are taken to interconvert freely.", "structures": "The lowest few forms of each molecule and the lowest path's saddles were relaxed in ωB97X-D3(BJ), in def2-TZVP with def2-SVP on C and H. So were that path's intermediates, and the reactants' complex and the deepest one where the potential binds them by over 34 kJ/mol, in one whole spin. That functional also gave the harmonic vibrations (by finite differences), the dipoles, the Mayer bond orders and the Hirshfeld charges, whose free atoms are spherical, spin-restricted Hartree–Fock ones.", "energies": "Single points on those structures in def2-TZVPD, with no counterpoise correction. ωB97M-V is the main method, and each molecule has the spin that is lowest in it. Open shells are unrestricted, and so is a singlet saddle, pair's complex or molecule with a partly filled d shell, where ωB97X-D3(BJ) finds that lower. Those states were tested for stability only in that functional, from which the others start. The d⁰ molecules of Cr, Ru and Os were tested too, unless a doubt says otherwise, but are taken as open shells only where all four functionals prefer that by 8 kJ/mol or more, since exact exchange favours it. Other singlet molecules are restricted and untested. r²SCAN has no exact exchange, and usually puts barriers too low. Spin–orbit coupling is left out, but for the levels of free O, OH and halogen atoms, which are from separate first-order PBE0 runs in our DFT code.", "thermal_terms": "Ideal gases at 1 bar, of rigid rotors with unscaled harmonic vibrations, each in one conformer. The entropy of modes under about 100 cm⁻¹ is damped by Grimme's formula. All the methods share these terms.", "rates": "Transition-state theory from the free reactants over each saddle, with Eckart's tunnelling. That is in series with their meeting, as hard spheres 5 Å across, and with the products' parting, by detailed balance with such a meeting (or for a single product, with its falling apart at kT/h). They're forward rates, in the limit of high pressure, with any complex in a steady state. An error of 10 kJ/mol changes one eightfold at 300 °C. The shared entropies' error can be tenfold too, and isn't in the spread."}, "known_errors": ["Against measurements on small molecules, ωB97M-V missed three of our five marks. Its reaction enthalpies are off by 7 kJ/mol on average (8%) in 27 cases with no transition metal, which passed, and by 20 (24%) in 14 with one, which missed. Its 16 rates of abstraction are off threefold on average, which passed. Its 12 other rates are off twentyfold, and their changes between like cases by 106%, which missed. The worst are its only two of transition metals: Ti(NMe2)4 with NH3 is ten million times too slow, for no known reason, and Fe(CO)4 with H2, which changes spin, 20,000 times too fast. Its 20 activation energies are off by 7 kJ/mol (42%), which missed. In that order CCSD(T), which lacks that Ti case, is off by 6%, 16%, elevenfold, eightfold and 21%. Four more cases have no calculated rate. Nearly all the rates are of silanes and germanes, and none is of Mo, W, Ru, Rh or Ir, nor of an exchange between centres, a silylation, an addition to an oxo or a transfer of O.", "In 47 random cases with a rate, most of them small, a separate search from other random starts gave one over ten times higher in 1 (2%), by 300,000 times, and over ten times lower in 2.", "DFT refines only the potential's lowest saddle for a stage, unless that fails. "], "molecules": {"WCl5": {"spin": "doublet", "reacting_bonds": ["W–Cl 2.30 Å, order 1.10"], "charges_e": ["W +0.51"], "dipole_D": 0.77, "symmetry_number": 6}, "SiH3N(CH3)2": {"spin": "singlet", "reacting_bonds": ["Si–N 1.72 Å, order 1.11"], "charges_e": ["Si +0.34"], "dipole_D": 1.06, "symmetry_number": 1}, "W(N(CH3)2)Cl4": {"spin": "doublet", "reacting_bonds": ["W–N 1.86 Å, order 1.46"], "charges_e": ["W +0.56"], "dipole_D": 4.6, "symmetry_number": 2}, "SiH3Cl": {"spin": "singlet", "reacting_bonds": ["Si–Cl 2.05 Å, order 1.13"], "charges_e": ["Si +0.34"], "dipole_D": 1.34, "symmetry_number": 3}}, "reaction_enthalpy_at_298_K_kJ_mol": {"ωB97M-V": -70.9, "PW6B95-D3(BJ)": -68.9, "PBE0-D3(BJ)": -70.2, "r²SCAN-D4": -70.6, "range": "2.0 kJ/mol, 3% of their mean size", "signs": "agree"}, "of_which_zero_point_kJ_mol": 0.0, "reaction_entropy_at_298_K_J_mol_K": -4.1, "ωB97M-V_reaction_free_energy_at_1_bar_kJ_mol": {"100 °C": -69.0, "200 °C": -67.9, "300 °C": -66.8, "400 °C": -65.6}, "paths": [{"whole_spin": "doublet", "tries": 128, "path": "The lowest found. A lower one may exist.", "stages": [{"saddle_between": "the reactants' complex and the products' complex, by descents on the potential, whose saddle is like this one", "imaginary_mode_cm-1": "112i", "enthalpy_over_the_free_reactants_at_298_K_kJ_mol": {"ωB97M-V": -7.6, "PW6B95-D3(BJ)": -10.3, "PBE0-D3(BJ)": -5.4, "r²SCAN-D4": 1.8, "range": "12.1 kJ/mol, of values near zero", "signs": "too near zero to tell"}, "of_which_zero_point_kJ_mol": 10.9, "entropy_at_298_K_J_mol_K": -209.6, "parting": ["W–Cl 2.51 Å, order 0.53", "Si–N 2.10 Å, order 0.52"], "forming": ["W–N 2.11 Å, order 0.69", "Si–Cl 2.25 Å, order 0.72"], "charge_on_the_first_reactants_atoms_e": -0.01, "spin_on_them": 0.99, "structure_Å": "W 0.00 0.00 0.00; Cl -0.19 2.17 -0.60; Cl 1.87 -0.30 1.22; Cl -1.16 0.49 1.93; Cl -2.14 -0.22 -1.28; Cl 1.19 -0.42 -1.93; C -1.49 -2.42 1.15; H -1.00 -2.25 2.12; H -2.41 -1.82 1.11; H -1.74 -3.48 1.04; N -0.58 -2.03 0.03; C 0.54 -3.01 0.02; H 0.13 -4.01 -0.22; H 1.28 -2.74 -0.74; H 1.02 -3.05 1.00; Si -1.67 -2.37 -1.73; H -0.40 -2.68 -2.42; H -2.63 -2.23 -2.87; H -2.29 -3.50 -0.99"}], "lowest_complexes_found": [{"what": "the reactants' complex", "enthalpy_over_the_free_reactants_at_298_K_kJ_mol": {"ωB97M-V": -86.9, "PW6B95-D3(BJ)": -83.6, "PBE0-D3(BJ)": -80.7, "r²SCAN-D4": -74.2, "range": "12.7 kJ/mol, 16% of their mean size", "signs": "agree"}, "entropy_at_298_K_J_mol_K": -193.9, "parting": ["W–Cl 2.29 Å, order 1.08", "Si–N 1.81 Å, order 0.86"], "forming": ["W–N 2.33 Å, order 0.41", "Si–Cl 3.03 Å, order 0.08"], "charge_on_the_first_reactants_atoms_e": -0.16, "spin_on_them": 0.98}]}], "rates": {"°C": [100, 200, 300, 400], "log10_rate_constant_cm3_per_molecule_and_s": {"ωB97M-V": [-16.3, -16.3, -16.2, -16.2], "PW6B95-D3(BJ)": [-15.9, -16.0, -16.0, -16.0], "PBE0-D3(BJ)": [-16.6, -16.5, -16.4, -16.3], "r²SCAN-D4": [-17.6, -17.3, -17.1, -16.9], "range": [1.7, 1.3, 1.1, 0.9]}, "ωB97M-V_log10_chance_per_collision": [-6.7, -6.8, -6.8, -6.7], "ωB97M-V_limited_at_300_°C_by": "a saddle", "ωB97M-V_tunnelling_factor_at_the_highest_saddle": [1.0, 1.0, 1.0, 1.0]}, "doubts": ["An open 5d shell has strong spin–orbit coupling, which is left out, and can move these energies by tens of kJ/mol.", "Some of these results are doubtful; see the notes after them."], "notes_on_the_results": {"doubts": ["Its highest saddle lies below the free reactants in electronic energy, where transition-state theory overstates the rate. No barrier was sought on the way into the complex before it."]}, "run_times": ["search over shapes, conformers and spins, with the learned potential OrbMol-v2, 4 runs (5 to 14 atoms): 12 to 48 s each on 4 vCPUs (AMD EPYC).", "ωB97X-D3(BJ) relaxations and vibrations, and single points in four functionals, in PySCF (6 atoms): 1,793 s on 16 vCPUs (AMD EPYC).", "ωB97X-D3(BJ) relaxations and vibrations, and single points in four functionals, in PySCF, 2 runs (5 to 13 atoms): 37 to 245 s each on 4 vCPUs (AMD EPYC).", "ωB97X-D3(BJ) relaxations and vibrations, and single points in four functionals, in PySCF (14 atoms): 3,327 s on 8 vCPUs (AMD EPYC).", "search for a reaction's path, with the learned potential OrbMol-v2, 2 runs (19 atoms): 579 to 722 s each on 16 vCPUs (AMD EPYC).", "ωB97X-D3(BJ) saddle search and vibrations, and single points in four functionals, in PySCF (19 atoms): 4,733 s on 16 vCPUs (AMD EPYC).", "ωB97X-D3(BJ) relaxation of a complex, its vibrations, and single points in four functionals, in PySCF (19 atoms): 4,186 s on 16 vCPUs (AMD EPYC)."]}